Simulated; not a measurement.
{"property": "local vibrational modes of a defect", "host": "wurtzite GaN", "formula": "GaN", "defect": "an interstitial H paired with an interstitial H", "symbol": "H_i–H_i", "charge": "0", "space_group_of_the_host": "P6_3mc", "series": ["Local modes of an interstitial H paired with another defect, in wurtzite GaN", "Local modes of H_i–H_i in wurtzite GaN, by charge", "Local modes of H_i–H_i(0) across hosts"], "method": "Every value is calculated by DFT, and not measured, in the plane-wave PAW program VASP 6.6.1, and is in the meta-GGA r²SCAN unless it's under another method's name. The cell has 72 sites, on the lattice of r²SCAN in our DFT code, with one mean-value k-point, a cutoff of 500 eV and the PAW files Ga_d_GW, H_GW and N_GW_new. Each run began with a rough one in PBEsol. The form and spin that it starts from were the lowest at this charge in HSE06, in a search of many sites, shapes and spins in our DFT code, on an earlier build, in which this charge is stable for some Fermi levels. That leaves out states whose carrier spreads into the host's bands. Such a search misses a lower form in about 4% of cases. r²SCAN relaxed that start, and moved each light atom (H#2 and H#1) by ±0.02 Å along three axes. The other force constants began as the perfect supercell's in r²SCAN, with guessed springs for new bonds. Those that a local mode needs were then calculated, by further moves along it, until at least 95% of it lay along calculated moves. That analysis is by our own code. To compare methods, the screened hybrid HSE06 and the GGAs PBEsol and RPBE were each set to relax the defect in that cell, and to move it there along the highest of those modes, up to three (only the highest of a degenerate set), allowing for a small change in their shape. All keep that one lattice. Each method's own would change its values. A stretch's anharmonic levels solve Schrödinger's equation on r²SCAN's curve along that mode alone. That leaves out its coupling to bends, rotation and the neighbours' own motion, which matters most for H between two atoms or in a strong hydrogen bond. There is no dispersion term, spin–orbit coupling, temperature or zero-point expansion of the lattice.", "lab_check": "For modes of H, r²SCAN passed a check against 43 measured lines, mostly stretches, in Si, Ge, III–V and II–VI compounds and oxides. Taking the anharmonic fundamental where one is given, it was 3.3% off on average and 12% at worst, and its changes between defects in one host were 15% off, with the right sign in all 61 that were over 3%. Ten of those stretches have only a harmonic value, which was 5% too high on average. With the same anharmonic shifts, HSE06 was about 4% off (mostly too high), PBEsol 6% (mostly too low) and RPBE 3%. Over both H and heavier atoms, 45 isotope shifts were 4.6% off. Most of the measured lines were read in abstracts, reviews and tables, and no mode in a gap of the host's bands was among them.", "known_error": "In 95 defects in oxides, nitrides and other crystals with wide gaps, a cell of about twice this size changed local modes by 0.5% on average and 2.6% at most, but for one that relaxed otherwise. A 2×2×2 k-mesh changed those of about 120 defects by 0.2% on average and 3% at most. Harder PAW files at 950 eV changed 115 defects' modes by 0.5% on average and 7% at most. Moving every atom changed three defects' by at most 0.2%. A mode near a band's edge can count as local in one cell and not in another, and one can be missed if it's weakly localised, above all in a gap, or if it lies mostly on a displaced neighbour. Under 1,000 cm⁻¹ HSE06's values, which come from its forces, are now and then rough. ", "definitions": "A local mode here lies outside the perfect crystal's phonon bands (over 1% above their top, or in a gap and 2.5% clear of them), and has at least 30% of its kinetic energy on the light atoms and their neighbours. The defect's other atoms may have modes of their own, which are given apart, and only where they were calculated and lie over 2% above the bands. The point group is that of the atoms within about 3 Å of the defect, to 0.05 Å. Modes that it makes degenerate are given as one, at their mean, since the cell's shape and its k-points can split them, and can lower the point group too. Wavenumbers are harmonic unless they're called anharmonic, and are for each element's commonest isotope. Whether a mode shows in infrared absorption or Raman scattering isn't calculated. A light atom's force constants and own wavenumbers are with every other atom held, along its three principal axes, and aren't lines of a spectrum. Its quartiles are those of the wavenumbers among which its kinetic energy along that axis is shared once all atoms move. Inside the host's bands these are rough, since they rest mostly on the perfect crystal's force constants, and are no sharp lines. A small v is a vacancy.", "structure_in_r²SCAN": {"shape": "One H lies between the sites, with 1 H at 0.73 Å, 3 Ga at 1.94 Å and 3 N at 2.16 Å. One H lies between the sites, with 1 H at 0.73 Å, 3 N at 2.04 Å and 6 Ga at 2.22 to 2.34 Å. Those two atoms are 0.73 Å apart.", "point_group": "C3v", "atoms_Å": {"H#1": "0.000 0.000 0.000", "H#2": "0.002 0.000 0.728"}, "largest_force_left_eV/Å": 0.005}, "electrons_in_r²SCAN": {"net_spin_μB": 0, "least_gap_within_one_spin_at_the_k_point_eV": 3.63, "energies_of_other_net_spins_above_it_unrelaxed_eV": {"2 μB": 3.58}}, "top_of_the_host's_phonon_bands_in_r²SCAN": "742 cm⁻¹, from the force constants of a perfect cell of 156 sites. Those lack the long-range field of the longest longitudinal optical waves, which may lie higher, or in a gap. Without that field a gap among the optical bands can also close, and a mode in it then isn't listed.", "local_modes": [{"r²SCAN_wavenumber_cm⁻¹": 4430, "degeneracy": 1, "lies": "497% above the host's phonon bands", "motion": "It mainly stretches H#1–H#2.", "shares_of_its_kinetic_energy": {"H#2": 0.51, "H#1": 0.49}, "moves_for_a_longest_of_1": {"H#1": "0.00 0.00 -0.98", "H#2": "0.00 0.00 1.00"}, "changes_of_bonds_with_those_moves": {"H#1–H#2": 1.98}, "direction_of_H#2's_move": "0° from the c axis", "isotopes_in_r²SCAN": [{"change": "D in place of H at H#2 and H#1", "wavenumber_cm⁻¹": 3134, "shift_cm⁻¹": -1296.3, "ratio_of_H's_to_D's": 1.414}], "anharmonic_in_r²SCAN": {"fundamental_cm⁻¹": 4178, "change_from_the_harmonic_%": -5.7, "first_overtone_cm⁻¹": 8101, "fundamental_with_D_cm⁻¹": 3008, "ratio_of_H's_to_D's": 1.389, "change_in_H#1–H#2_in_Å_and_energy_in_eV": ["-0.313 4.421", "-0.156 0.661", "0.000 0.000", "0.156 0.320", "0.313 0.961", "0.469 1.659", "0.626 2.318"]}, "by_method_cm⁻¹": {"r²SCAN": 4430, "HSE06": 4447, "PBEsol": 4127, "RPBE": 4323}, "methods'_range_as_%_of_their_mean": 7.4}, {"r²SCAN_wavenumber_cm⁻¹": 1174, "degeneracy": 2, "split_in_this_cell_into_cm⁻¹": [1177, 1171], "lies": "58% above the host's phonon bands", "motion": "The H₂ molecule mainly rattles as a whole.", "shares_of_its_kinetic_energy": {"H#1": 0.79, "H#2": 0.17}, "isotopes_in_r²SCAN": [{"change": "D in place of H at H#2 and H#1", "wavenumber_cm⁻¹": 857, "shift_cm⁻¹": -317.2, "ratio_of_H's_to_D's": 1.37}], "by_method_cm⁻¹": {"r²SCAN": 1177, "HSE06": 1192, "PBEsol": 1160, "RPBE": 1170}, "methods'_range_as_%_of_their_mean": 2.7}, {"r²SCAN_wavenumber_cm⁻¹": 903, "degeneracy": 1, "lies": "22% above the host's phonon bands", "motion": "The H₂ molecule mainly rattles as a whole.", "shares_of_its_kinetic_energy": {"H#1": 0.42, "H#2": 0.4}, "moves_for_a_longest_of_1": {"H#1": "0.00 0.00 -1.00", "H#2": "0.01 0.00 -0.98"}, "direction_of_H#1's_move": "0° from the c axis", "isotopes_in_r²SCAN": [{"change": "D in place of H at H#2 and H#1", "no_value": "It then mixes with other modes, or no longer counts as local."}], "by_method_cm⁻¹": {"r²SCAN": 903, "HSE06": 898, "PBEsol": 869, "RPBE": 882}, "methods'_range_as_%_of_their_mean": 3.9}], "light_atoms_in_r²SCAN": [{"atom": "H#2", "neighbours_Å": {"H#1": 0.728}, "principal_axes": [{"axis": "0.00 0.00 1.00", "force_constant_eV/Å²": 38.5, "own_wavenumber_cm⁻¹": 3221}, {"axis": "0.77 -0.64 0.00", "force_constant_eV/Å²": 1.89, "own_wavenumber_cm⁻¹": 713}, {"axis": "0.64 0.77 0.00", "force_constant_eV/Å²": 1.86, "own_wavenumber_cm⁻¹": 708}], "harmonic_zero_point_energy_saved_by_D_meV": 71}, {"atom": "H#1", "neighbours_Å": {"H#2": 0.728}, "principal_axes": [{"axis": "0.00 0.00 1.00", "force_constant_eV/Å²": 37.0, "own_wavenumber_cm⁻¹": 3160}, {"axis": "-0.49 0.87 0.00", "force_constant_eV/Å²": 4.33, "own_wavenumber_cm⁻¹": 1081}, {"axis": "0.87 0.49 0.00", "force_constant_eV/Å²": 4.27, "own_wavenumber_cm⁻¹": 1073}], "harmonic_zero_point_energy_saved_by_D_meV": 83}], "bonds_by_method_Å": {"H#1–H#2": {"r²SCAN": 0.728, "HSE06": 0.732, "PBEsol": 0.756, "RPBE": 0.736}}, "host_crystal": {"primitive_cell_Å": ["3.1839 0.0000 0.0000", "-1.5920 2.7574 0.0000", "0.0000 0.0000 5.1846"], "supercell_matrices": {"72 sites": [[-2, 1, 1], [2, -1, 1], [3, 3, 1]]}}, "run_times": ["r²SCAN relaxation, force constants and local modes, in VASP, in the small cell (74 atoms): 4,310 s on 16 vCPUs (AMD EPYC).", "HSE06 relaxation and displacements, in VASP, in the small cell (74 atoms): 3,168 s on 32 vCPUs (AMD EPYC).", "PBEsol relaxation and displacements, in VASP, in the small cell (74 atoms): 343 s on 16 vCPUs (Intel Xeon).", "RPBE relaxation and displacements, in VASP, in the small cell (74 atoms): 430 s on 16 vCPUs (AMD EPYC).", "r²SCAN single point at another spin, in VASP, in the small cell (74 atoms): 278 s on 16 vCPUs (Intel Xeon)."]}